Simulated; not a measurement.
{"formula": "LiAlP2Se6", "space_group": "C2", "property": "Bader charges", "method": {"name": "r²SCAN+rVV10, with Bader's analysis of the density", "program": "our DFT code", "known_error": "In our tests on over 100 crystals, our DFT code's and VASP's mean charges of an element differed by 0.01 e in the median, and by about 0.3 e at most, in perchlorates, where our DFT code's match a calculation with all the electrons."}, "notes": ["A Bader charge is not an oxidation state: in a salt it's usually smaller, and in an alloy it also counts how the atoms share the space.", "Our own script averages the atoms' charges, and gives any maximum of the density on a bond between two like atoms of a non-metal or metalloid to those atoms.", "The remaining notes are on the crystal's structure and ground state.", "The gap in r²SCAN+rVV10 is typically 20 to 30% too narrow, by our tests."], "values": {"mean_charges_e": {"Li": 0.89, "Al": 2.2, "P": 0.4, "Se": -0.65}, "mean_basin_volumes_Å3": {"Li": 3.8, "Al": 5.8, "P": 14.7, "Se": 31.9}}, "structure": {"cell": {"a": 6.278, "b": 10.882, "c": 7.049, "beta": 106.73}, "sites": [["Li", "2a", 0, 0, 0], ["Al", "2a", 0, 0.6659, 0], ["P", "4c", 0.053, 0.3329, 0.1631], ["Se", "4c", 0.2301, 0.5078, 0.249], ["Se", "4c", 0.2327, 0.6702, 0.7534], ["Se", "4c", 0.2424, 0.8205, 0.2474]], "relaxed_in": "r²SCAN+rVV10", "starting_structure": "a guess, made by putting other elements into another crystal's structure, and relaxing or resizing it with learned potentials"}, "ground_state": {"method": "r²SCAN+rVV10", "program": "our DFT code", "energy_above_hull_meV_per_atom": 0, "magnetic_order": "none"}, "run_times": {"this_property": ["Our DFT code, r²SCAN+rVV10 single point with Bader charges (10 atoms, 180 k-points): 13 s on 16 vCPUs (Intel Xeon)."]}}